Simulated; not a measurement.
{"formula": "Ca3Zn3In8", "space_group": "Immm", "property": "Bader charges", "method": {"name": "r²SCAN, with Bader's analysis of the density", "program": "our DFT code", "known_error": "In our tests on over 100 crystals, our DFT code's and VASP's mean charges of an element differed by 0.01 e in the median, and by about 0.3 e at most, in perchlorates, where our DFT code's match a calculation with all the electrons."}, "notes": ["Sites are numbered by element in the order of the structure's list, and are given only where an element's atoms differ by 0.05 e or more.", "A Bader charge is not an oxidation state: in a salt it's usually smaller, and in an alloy it also counts how the atoms share the space.", "Our own script averages the atoms' charges, and gives any maximum of the density on a bond between two like atoms of a non-metal or metalloid to those atoms.", "Electrons between the atoms, as in an electride, count as an atom's unless the density has a maximum there."], "caution": "The crystal's structure or ground state is in some doubt; see the notes after the results.", "values": {"mean_charges_e": {"Ca": 1.34, "Zn": -0.19, "In": -0.43}, "charges_of_unlike_sites_e": {"Zn1": -0.15, "Zn2": -0.21, "In1": -0.34, "In2": -0.53}, "mean_basin_volumes_Å3": {"Ca": 15.4, "Zn": 18.9, "In": 28.9}}, "structure": {"cell": {"a": 4.77, "b": 10.502, "c": 13.324}, "sites": [["Ca", "2a", 0, 0, 0], ["Ca", "4i", 0, 0, 0.2868], ["Zn", "2d", 0.5, 0, 0.5], ["Zn", "4h", 0, 0.1368, 0.5], ["In", "8l", 0, 0.298, 0.1393], ["In", "8l", 0, 0.3596, 0.3646]], "relaxed_in": "r²SCAN", "starting_structure": "a guess, made by putting other elements into a known structure and scaling its cell"}, "ground_state": {"method": "r²SCAN", "program": "our DFT code", "energy_above_hull_meV_per_atom": 64, "magnetic_order": "none"}, "notes_on_the_results": {"notes": ["The remaining notes are on the crystal's structure and ground state.", "The crystal's relaxation moved far from the starting structure."]}, "run_times": {"this_property": ["Our DFT code, r²SCAN single point with Bader charges (14 atoms, 288 k-points): 15 s on 16 vCPUs (AMD EPYC)."]}}